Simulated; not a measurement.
{"property": "wetting of a surface by a metal: the energies of its first pseudomorphic layers", "metal": "Ag", "substrate": "bare TiN(111), ending in Ti", "series": ["Whole layers on bare TiN(111), ending in Ti, by the metal", "Whole layers of Ag, by the substrate"], "slab": "The slab was cut from the bulk crystal, with 7 atomic layers, of which 4 are Ti. The lowest 3 are held at the bulk's places. A held layer of O covers its back. Its cell has 8 atoms. This slab's lowest state is magnetic in r²SCAN+rVV10, and more weakly so in RPBE, which wasn't checked against a measurement.", "method": "Plane-wave PAW DFT, with a dipole correction, a 16×16 k-mesh and 0.15 eV of Gaussian smearing, from which the energies are extrapolated to none. r²SCAN+rVV10 (cutoff 570 eV) chose the structures. PBEsol (510 eV), rev-vdW-DF2 (510 eV) and RPBE (510 eV) relaxed those again wherever they give a value, with no wider search. All are on r²SCAN+rVV10's lattice. In the DFT code each final energy had a search for lower electronic states with collinear spins, which doesn't try every magnetic order. There is no spin–orbit, zero-point or thermal term, and no vibrations were calculated. The free atom is in each method's lowest state, which needn't be the real atom's.", "search": "Each layer has one atom in the face's smallest cell. It was relaxed from several symmetric places on each of the lowest stacks so far. Each method then relaxed the best again from a shifted start with no symmetry, while the other places may be saddles. The face's smallest cell allows nothing with a longer period, such as a slightly denser or looser layer, a dislocation, a ripple, or an alloy or antiferromagnetic order within a layer, any of which could lie lower. The clean face is unreconstructed too, which favours wetting where the real one reconstructs.", "definitions": "A layer's energy is the best stack's with it less the best without it, for each atom, over the unstrained bulk metal. If the first is negative, a whole layer is lower than large islands on this bare surface, so the metal wets it in equilibrium. If it's positive, this pseudomorphic layer alone doesn't wet.", "known_errors": "This method missed our own mark against measurements. In r²SCAN+rVV10 the first layer's sign gave the observed growth in 29 of 35 pairs, and wrongly said 'wets' in 1 and 'does not wet' in 5, while guessing that metals alone are wetted gets 29. Most of the latter misses are cobalt's. Real growth needn't be in equilibrium, and no nitride or carbide was among those pairs. On twelve of their own faces, metals' layers, which should be zero, were within 0.04 eV of it (about 1% of their cohesive energies). The smallest cell can hold a layer that isn't stable. ", "doubts": ["Some of these results are doubtful; see the notes after them."], "layers'_energies_over_the_bulk_metal_eV": {"layer 1": {"r²SCAN+rVV10": -0.5, "PBEsol": -0.59, "rev-vdW-DF2": -0.61, "RPBE": -0.62}, "layer 2": {"r²SCAN+rVV10": -0.04, "PBEsol": -0.01, "rev-vdW-DF2": -0.03, "RPBE": -0.05}, "layer 3": {"r²SCAN+rVV10": 0.06, "PBEsol": 0.07, "rev-vdW-DF2": 0.05, "RPBE": 0.03}}, "agreement_on_the_sign": {"layer 1": "all 4 methods agree", "layer 2": "too close to tell, as a value is within 0.04 eV of zero", "layer 3": "too close to tell, as a value is within 0.04 eV of zero"}, "first_layer's_change_of_the_surface_energy_J_per_m2": {"r²SCAN+rVV10": -1.04, "PBEsol": -1.21, "rev-vdW-DF2": -1.27, "RPBE": -1.28}, "first_layer's_binding_against_free_atoms_eV": {"r²SCAN+rVV10": 3.67, "PBEsol": 3.67, "rev-vdW-DF2": 3.38, "RPBE": 2.63}, "free_atom's_unpaired_electrons": {"r²SCAN+rVV10": 1.0, "PBEsol": 1.0, "rev-vdW-DF2": 1.0, "RPBE": 1.0}, "bulk_metal_cohesive_energy_eV": {"r²SCAN+rVV10": 3.17, "PBEsol": 3.09, "rev-vdW-DF2": 2.77, "RPBE": 2.02}, "in_r²SCAN+rVV10": {"surface_cell_ang": [[2.587, -1.494], [0.0, 2.987]], "bulk_metal": "fcc, with a = 4.077 Å", "principal_strains_of_the_layers_percent": {"against its own fcc (111)": [3.6, 3.6]}, "clean_slab": {"work_function_eV": 4.57}, "with 1 layer": {"neighbours_beneath_from_the_first_layer_up": ["3 Ti at 2.85 Å, and straight above Ti at a depth of 4.61 Å"], "top_layer's_other_places_over_this_one_eV": {"3 Ti at 2.85 Å, and straight above N at a depth of 3.40 Å": 0.01, "1 Ti at 2.59 Å, and straight above Ti at a depth of 2.59 Å": 0.44}, "bader_charges_from_the_first_layer_up_e": [-0.47], "Hirshfeld_moments_from_the_first_layer_up_muB": [0.0], "top_layer's_d_band_centre_within_-10_to_8_eV_of_the_Fermi_level_eV": -4.62, "work_function_eV": 4.04, "atoms_ang": ["O 0.000 0.000 2.000", "Ti 1.725 0.000 2.950", "N 0.862 1.494 4.170", "Ti 0.000 0.000 5.389", "N 1.725 0.000 6.622", "Ti 0.862 1.494 7.856", "N 0.000 0.000 9.078", "Ti 1.725 0.000 10.203", "Ag 3.449 -2.987 12.470"]}, "with 2 layers": {"neighbours_beneath_from_the_first_layer_up": ["3 Ti at 2.87 Å, and straight above Ti at a depth of 4.63 Å", "3 Ag at 2.86 Å, and straight above N at a depth of 5.69 Å"], "bader_charges_from_the_first_layer_up_e": [-0.44, -0.04], "Hirshfeld_moments_from_the_first_layer_up_muB": [0.0, 0.0], "top_layer's_d_band_centre_within_-10_to_8_eV_of_the_Fermi_level_eV": -4.28, "work_function_eV": 4.2, "atoms_ang": ["O 0.000 0.000 2.000", "Ti 1.725 0.000 2.950", "N 0.862 1.494 4.170", "Ti 0.000 0.000 5.389", "N 1.725 0.000 6.622", "Ti 0.862 1.494 7.859", "N 0.000 0.000 9.081", "Ti 1.725 0.000 10.199", "Ag 3.449 -2.987 12.488", "Ag 5.174 -5.974 14.767"]}, "with 3 layers": {"neighbours_beneath_from_the_first_layer_up": ["3 Ti at 2.87 Å, and straight above Ti at a depth of 4.64 Å", "3 Ag at 2.87 Å, and straight above N at a depth of 5.71 Å", "3 Ag at 2.85 Å, and straight above Ti at a depth of 6.86 Å"], "bader_charges_from_the_first_layer_up_e": [-0.45, 0.0, -0.02], "Hirshfeld_moments_from_the_first_layer_up_muB": [0.0, 0.0, 0.0], "top_layer's_d_band_centre_within_-10_to_8_eV_of_the_Fermi_level_eV": -4.28, "work_function_eV": 4.33, "atoms_ang": ["O 0.000 0.000 2.000", "Ti 1.725 0.000 2.950", "N 0.862 1.494 4.170", "Ti 0.000 0.000 5.389", "N 1.725 0.000 6.621", "Ti 0.862 1.494 7.857", "N 0.000 0.000 9.080", "Ti 1.725 0.000 10.197", "Ag 3.449 -2.987 12.495", "Ag 5.174 -5.974 14.789", "Ag 6.898 -8.961 17.056"]}}, "notes_on_the_results": {"doubts": ["The clean slab is magnetic in r²SCAN+rVV10, PBEsol, rev-vdW-DF2 and RPBE, which may be an artefact, and the energies there include whatever of that magnetism the metal quenches."]}, "run_times": ["r²SCAN+rVV10 relaxation of a clean slab (8 atoms): 151 s on 16 vCPUs (AMD EPYC).", "r²SCAN+rVV10 relaxation of whole layers, with the search for lower states, in the DFT code, 26 runs (9 to 11 atoms): 84 to 687 s each on 8 vCPUs (AMD EPYC, Intel Xeon).", "r²SCAN+rVV10 relaxation of whole layers from a shifted start, with no symmetry, in the DFT code, 3 runs (9 to 11 atoms): 60 to 186 s each on 8 vCPUs (AMD EPYC).", "PBEsol relaxation of a clean slab (8 atoms): 11 s on 16 vCPUs (AMD EPYC).", "PBEsol relaxation of whole layers, with the search for lower states, in the DFT code, 3 runs (9 to 11 atoms): 53 to 89 s each on 8 vCPUs (AMD EPYC).", "PBEsol relaxation of whole layers from a shifted start, with no symmetry, in the DFT code, 3 runs (9 to 11 atoms): 36 to 97 s each on 8 vCPUs (AMD EPYC).", "rev-vdW-DF2 relaxation of a clean slab (8 atoms): 10 s on 16 vCPUs (AMD EPYC).", "rev-vdW-DF2 relaxation of whole layers, with the search for lower states, in the DFT code, 3 runs (9 to 11 atoms): 61 to 121 s each on 8 vCPUs (AMD EPYC).", "rev-vdW-DF2 relaxation of whole layers from a shifted start, with no symmetry, in the DFT code, 3 runs (9 to 11 atoms): 44 to 92 s each on 8 vCPUs (AMD EPYC).", "RPBE relaxation of a clean slab (8 atoms): 12 s on 16 vCPUs (AMD EPYC).", "RPBE relaxation of whole layers, with the search for lower states, in the DFT code, 3 runs (9 to 11 atoms): 50 to 103 s each on 8 vCPUs (AMD EPYC).", "RPBE relaxation of whole layers from a shifted start, with no symmetry, in the DFT code, 3 runs (9 to 11 atoms): 52 to 57 s each on 8 vCPUs (AMD EPYC).", "r²SCAN+rVV10 single point of a clean slab, with the search for lower states, in the DFT code (8 atoms): 94 s on 16 vCPUs (AMD EPYC).", "r²SCAN+rVV10 states of a free atom in the DFT code (1 atoms): 38 s on 8 vCPUs (AMD EPYC).", "r²SCAN+rVV10 relaxation of a bulk metal in the DFT code (1 atoms): 9 s on 8 vCPUs (AMD EPYC).", "PBEsol single point of a clean slab, with the search for lower states, in the DFT code (8 atoms): 49 s on 16 vCPUs (AMD EPYC).", "PBEsol states of a free atom in the DFT code (1 atoms): 12 s on 8 vCPUs (AMD EPYC).", "PBEsol relaxation of a bulk metal in the DFT code (1 atoms): 8 s on 8 vCPUs (AMD EPYC).", "rev-vdW-DF2 single point of a clean slab, with the search for lower states, in the DFT code (8 atoms): 74 s on 16 vCPUs (AMD EPYC).", "rev-vdW-DF2 states of a free atom in the DFT code (1 atoms): 23 s on 8 vCPUs (AMD EPYC).", "rev-vdW-DF2 relaxation of a bulk metal in the DFT code (1 atoms): 9 s on 8 vCPUs (AMD EPYC).", "RPBE single point of a clean slab, with the search for lower states, in the DFT code (8 atoms): 52 s on 16 vCPUs (AMD EPYC).", "RPBE states of a free atom in the DFT code (1 atoms): 11 s on 8 vCPUs (AMD EPYC).", "RPBE relaxation of a bulk metal in the DFT code (1 atoms): 8 s on 8 vCPUs (AMD EPYC)."]}